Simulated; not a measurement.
{"series": "The size of an interstitial vanadium in crystals with a gap, at the charge +2", "what_changes": "the host", "about": "These values are gathered from the members' own records, and the series may have further members that aren't given here. A pair of members is compared in the methods that have both. The methods disagree on it if two put it in opposite orders, each by more than any stated margin, and it's otherwise too close to tell if one is within that margin. Signs are counted likewise. A percentage is null where the mean size is within the margin. Agreement between methods doesn't show that they're right.", "quantities": [{"quantity": "the relaxation volume with the Fermi level tied to the conduction band's edge, in Å³", "methods_and_checks": ["Plane-wave PAW DFT, from supercells' stresses, with each method on its own lattice. Against measurements, and as a share of their mean size, HSE06 missed the volumes of 12 dopants in Si, Ge, GaAs and diamond by 20% on average, the pressure shifts of 16 levels in Si, Ge, GaAs and InP by 19%, and the traceless dipoles of 6 defects in Si and diamond by 26%, with every clear sign right. Most of those levels' shifts are largely the band's own. No other host was checked, and so no oxide or nitride."], "members": [{"member": "SiGe ordered as zinc blende", "HSE06": 5.2, "DD-r²SCAN": 5.3, "r²SCAN": 4.8}, {"member": "germanium", "note": "This volume may depend on the supercell."}, {"member": "silicon", "HSE06": 2.9, "DD-r²SCAN": 2.8, "r²SCAN": 2.0}]}]}